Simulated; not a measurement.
{"formula": "CsHfSe2F", "space_group": "P2_1/m", "property": "band gap", "method": {"name": "HSE06, without phonons or spin–orbit coupling, but for the values that name the coupling", "program": "dft", "known_error": "In our tests on 150 semiconductors to which it gave 1 to 4 eV, HSE06 missed the measured gap by 0.3 eV on average, and was up to about 1 eV too narrow in ionic ones."}, "notes": ["The change that spin–orbit coupling makes to the gap is from HSE06 made self-consistent with it.", "In our tests on 16 gaps under 4 eV, HSE06 with the coupling was 0.2 eV narrower than measured on average, and it can be 1 eV narrower in an ionic crystal."], "caution": "The crystal's structure or ground state is in some doubt; see the notes after the results.", "structure": {"cell": {"a": 8.323, "b": 3.872, "c": 9.201, "beta": 110.03}, "sites": [["Cs", "2e", 0.1654, 0.25, 0.2874], ["Hf", "2e", 0.3478, 0.25, 0.8145], ["Se", "2e", 0.6187, 0.25, 0.3641], ["Se", "2e", 0.6884, 0.25, 0.987], ["F", "2e", 0.0962, 0.25, 0.7239]], "relaxed_in": "r²SCAN+rVV10", "starting_structure": "a guess, made by putting other elements into a known structure and scaling its cell"}, "values": {"band_gap_eV": 2.22, "gap_type": "direct", "valence_top_at": "Γ", "conduction_bottom_at": "Γ", "least_direct_gap_eV": 2.22, "band_gap_with_spin_orbit_eV": 2.12, "least_direct_gap_with_spin_orbit_eV": 2.12}, "ground_state": {"method": "r²SCAN+rVV10", "program": "dft", "energy_above_hull_meV_per_atom": 0, "band_gap_eV": 1.77, "band_gap_with_spin_orbit_eV": 1.68, "magnetic_order": "none"}, "notes_on_the_results": {"notes": ["The remaining notes are on the crystal's structure and ground state.", "The crystal's relaxation moved far from the starting structure."]}, "run_times": {"this_property": ["HSE06 single point with band energies, 2 runs (10 atoms): 8 s (18 k-points, bands at 1 k-point) and 29 s (48 k-points, bands at 3 k-points) on 16 vCPUs.", "HSE06+SOC single point with band energies (10 atoms, 18 k-points, bands at 1 k-point): 48 s on 16 vCPUs (AMD EPYC).", "Together these used 23 vCPU-minutes."]}}